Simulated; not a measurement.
{"material": "P-3m1 AgBiS₂(0001) on Fm-3m Mg₂Si(111)", "family": "junctions of semiconductors and insulators", "design": {"substrate": "Mg2Si", "film": "AgBiS2", "fit": 1}, "method": "Our DFT code. r²SCAN+rVV10 with PAW at 480 eV and a dipole correction, on two stoichiometric slabs that meet at one interface, in vacuum. A metal's slab is about 12 Å thick, and another's about 18 to 22 Å, or less in the densest crystals. The learned potential PET-MAD, with D3, thins the strained film, relaxes each slab's far face, and searches the placings of a few stored endings. It moves a magnetic metal, and some other magnets, only as a whole, and those thin as a usual metal does. For up to three pairs of endings, DFT then relaxes up to 6 Å on each side of the interface, with the rest of the film rigid, and the same atoms of each slab alone. The values are those of the pair with the highest work of separation less the cost of its two cuts, which is the potential's less what the bare slabs gain in DFT. Band edges are the unstrained bulk crystals' in HSE06, plus spin–orbit shifts from r²SCAN in VASP where an element is as heavy as Cu (in a magnet, only with Se, Br, Te or I). They are lined up by the atoms' potentials in each slab's middle, and followed to the interface along any field there. Where a metal's carriers enter r²SCAN's own bands, they are read just behind the relaxed atoms. The crystals were relaxed once beforehand in VASP's r²SCAN+rVV10, and PET-MAD ranked their faces.", "check_against_measurements": {"summary": "The valence offsets were compared with published measurements on 103 pairs, whatever face was measured, and the conduction offsets on 40, many of them derived from measured gaps. They were 0.91 and 0.93 eV off (root mean square). Half of the valence offsets were within 0.38 eV, but 19 missed by over 1 eV, and the worst by 3.9 eV. Sorted afterwards, those with a face that is said to be made neutral by a partly filled plane, or with a warning of a field, did no better than predicting no change, and those with a gap of over 6 eV were about 1.2 eV off. The work and the dipole are unchecked. About a fifth of the library was added after this comparison: most of its magnets, ordered alloys and semimetals, every crystal of over 24 atoms, and those with Pr, Nd or a noble gas.", "properties": {"valence offset": {"bar": "missed, with a mean error in a change of 0.92 eV, against a bar of 0.35 and 1.76 for predicting no change", "least_change_taken_as_resolved": "0.95 eV"}, "conduction offset": {"bar": "missed, with a mean error in a change of 0.70 eV, against a bar of 0.35 and 1.42 for predicting no change", "least_change_taken_as_resolved": "0.95 eV"}}}, "known_limit": "Our DFT code often warns that a k-mesh, which is shifted off Γ, lacks the crystal's symmetry. For 107 bulk crystals with that warning, the HSE06 gaps were within 0.1 eV of VASP's. Its effect on the slabs is untested.", "no_result": "The band edges of bulk AgBiS₂ couldn't be calculated, so no DFT was run on the interface. The electrons did not reach self-consistency.", "run_times": ["r²SCAN+rVV10 potentials and edges of a bulk crystal in our DFT code, 2 runs (3 to 12 atoms): 5 s each on 16 vCPUs (AMD EPYC).", "HSE06 band edges of a bulk crystal in our DFT code, 2 runs (3 to 12 atoms): 7 to 21 s each on 16 vCPUs (AMD EPYC, Intel Xeon).", "a step, with no result: 388 s on 16 vCPUs (AMD EPYC).", "structure search with the learned potential PET-MAD and D3 (159 atoms): 358 s on 16 vCPUs (AMD EPYC)."]}